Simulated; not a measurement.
{"reaction": "TaF5 + HN(CH3)2 → Ta(N(CH3)2)F4 + HF", "what": "Protolysis in the gas: the N(CH3)2 of HN(CH3)2 takes the place of F on Ta, and that leaves with its H.", "about": "One reaction of two uncharged molecules in the gas. The first is a precursor for atomic layer or chemical vapour deposition, a fragment of one or the product of its earlier exchanges, and the other a co-reactant, etchant, by-product or radical that it may meet. Such reactions run where doses overlap, and are only analogues of those on a surface. The reaction was listed by rule, so the same pair may react faster in another way, and its molecules may never have been made. Each is taken as a monomer, though some, such as BH3 and many of Al's, dimerise. Formulas show which atoms are joined, and no multiple bonds.", "method": {"program": "PySCF 2.15.1, in Gaussian basis sets with density fitting. Elements beyond Kr have scalar-relativistic core potentials, and lighter ones no relativity.", "search": "The learned potential OrbMol-v2 searched each molecule's shapes, conformers and spins. It sought the path from random guesses with the bonds half made, and by drawing the free molecules together, and followed each saddle down on both sides. Isomers of one complex are taken to interconvert freely.", "structures": "The lowest few forms of each molecule and the lowest path's saddles were relaxed in ωB97X-D3(BJ), in def2-TZVP with def2-SVP on C and H. So were that path's intermediates, and the reactants' complex and the deepest one where the potential binds them by over 34 kJ/mol, in one whole spin. That functional also gave the harmonic vibrations (by finite differences), the dipoles, the Mayer bond orders and the Hirshfeld charges, whose free atoms are spherical, spin-restricted Hartree–Fock ones.", "energies": "Single points on those structures in def2-TZVPD, with no counterpoise correction. ωB97M-V is the main method, and each molecule has the spin that is lowest in it. Open shells are unrestricted, and so is a singlet saddle, pair's complex or molecule with a partly filled d shell, where ωB97X-D3(BJ) finds that lower. Those states were tested for stability only in that functional, from which the others start. The d⁰ molecules of Cr, Ru and Os were tested too, unless a doubt says otherwise, but are taken as open shells only where all four functionals prefer that by 8 kJ/mol or more, since exact exchange favours it. Other singlet molecules are restricted and untested. r²SCAN has no exact exchange, and usually puts barriers too low. Spin–orbit coupling is left out, but for the levels of free O, OH and halogen atoms, which are from separate first-order PBE0 runs in our DFT code.", "CCSD(T)": "On restricted Hartree–Fock orbitals with a frozen core, in def2-TZVPP, plus MP2's change on going to def2-QZVPP. It isn't extrapolated to a complete basis. Transition metals' outer s and p shells, and the d shells of Ga to Br and In to I, are correlated in these valence bases with no counterpoise correction, which overbinds their saddles and complexes (by up to 26 kJ/mol, or 39%, in a few tests in MP2).", "thermal_terms": "Ideal gases at 1 bar, of rigid rotors with unscaled harmonic vibrations, each in one conformer. The entropy of modes under about 100 cm⁻¹ is damped by Grimme's formula. All the methods share these terms.", "rates": "Transition-state theory from the free reactants over each saddle, with Eckart's tunnelling. That is in series with their meeting, as hard spheres 5 Å across, and with the products' parting, by detailed balance with such a meeting (or for a single product, with its falling apart at kT/h). They're forward rates, in the limit of high pressure, with any complex in a steady state. An error of 10 kJ/mol changes one eightfold at 300 °C. The shared entropies' error can be tenfold too, and isn't in the spread."}, "known_errors": ["Against measurements on small molecules, ωB97M-V missed three of our five marks. Its reaction enthalpies are off by 7 kJ/mol on average (8%) in 27 cases with no transition metal, which passed, and by 20 (24%) in 14 with one, which missed. Its 16 rates of abstraction are off threefold on average, which passed. Its 12 other rates are off twentyfold, and their changes between like cases by 106%, which missed. The worst are its only two of transition metals: Ti(NMe2)4 with NH3 is ten million times too slow, for no known reason, and Fe(CO)4 with H2, which changes spin, 20,000 times too fast. Its 20 activation energies are off by 7 kJ/mol (42%), which missed. In that order CCSD(T), which lacks that Ti case, is off by 6%, 16%, elevenfold, eightfold and 21%. Four more cases have no calculated rate. Nearly all the rates are of silanes and germanes, and none is of Mo, W, Ru, Rh or Ir, nor of an exchange between centres, a silylation, an addition to an oxo or a transfer of O.", "In 47 random cases with a rate, most of them small, a separate search from other random starts gave one over ten times higher in 1 (2%), by 300,000 times, and over ten times lower in 2.", "DFT refines only the potential's lowest saddle for a stage, unless that fails. "], "molecules": {"TaF5": {"spin": "singlet", "reacting_bonds": ["Ta–F 1.85 Å, order 1.07"], "charges_e": ["Ta +1.04"], "dipole_D": 0.01, "symmetry_number": 6}, "HN(CH3)2": {"spin": "singlet", "reacting_bonds": ["H–N 1.01 Å, order 0.98"], "dipole_D": 1.07, "symmetry_number": 1}, "Ta(N(CH3)2)F4": {"spin": "singlet", "reacting_bonds": ["Ta–N 1.93 Å, order 1.24"], "charges_e": ["Ta +0.91"], "dipole_D": 4.15, "symmetry_number": 2}, "HF": {"spin": "singlet", "reacting_bonds": ["H–F 0.93 Å, order 0.97"], "dipole_D": 1.9, "symmetry_number": 1}}, "reaction_enthalpy_at_298_K_kJ_mol": {"ωB97M-V": 49.9, "PW6B95-D3(BJ)": 46.1, "PBE0-D3(BJ)": 45.3, "r²SCAN-D4": 55.3, "CCSD(T)": 39.2, "range": "16.1 kJ/mol, 34% of their mean size", "signs": "agree"}, "of_which_zero_point_kJ_mol": -8.6, "reaction_entropy_at_298_K_J_mol_K": -10.2, "ωB97M-V_reaction_free_energy_at_1_bar_kJ_mol": {"100 °C": 54.1, "200 °C": 55.5, "300 °C": 56.8, "400 °C": 58.0}, "paths": [{"whole_spin": "singlet", "tries": 128, "path": "The lowest found. A lower one may exist.", "stages": [{"saddle_between": "the reactants' complex and the products' complex, by descents on the potential, whose saddle is like this one", "imaginary_mode_cm-1": "152i", "enthalpy_over_the_free_reactants_at_298_K_kJ_mol": {"ωB97M-V": 38.3, "PW6B95-D3(BJ)": 38.7, "PBE0-D3(BJ)": 40.7, "r²SCAN-D4": 40.5, "CCSD(T)": 28.6, "range": "12.1 kJ/mol, 32% of their mean size", "signs": "agree"}, "of_which_zero_point_kJ_mol": -2.8, "entropy_at_298_K_J_mol_K": -148.6, "parting": ["Ta–F 2.43 Å, order 0.20", "H–N 2.67 Å, order 0.00"], "forming": ["Ta–N 1.99 Å, order 1.16", "H–F 0.94 Å, order 0.92"], "charge_on_the_first_reactants_atoms_e": -0.16, "structure_Å": "Ta 0.00 0.00 0.00; F 0.82 1.70 0.23; F -1.64 0.93 0.01; F -0.18 0.42 2.39; F 1.57 -0.82 0.69; F 0.29 -0.33 -1.80; C -2.40 -1.65 1.11; H -3.05 -2.27 0.47; H -2.40 -2.10 2.12; H -2.83 -0.64 1.17; N -1.05 -1.59 0.55; H -0.11 -0.43 2.77; C -0.46 -2.92 0.45; H -1.09 -3.57 -0.18; H -0.36 -3.40 1.44; H 0.54 -2.88 -0.01"}], "lowest_complexes_found": [{"what": "the reactants' complex", "enthalpy_over_the_free_reactants_at_298_K_kJ_mol": {"ωB97M-V": -150.6, "PW6B95-D3(BJ)": -143.3, "PBE0-D3(BJ)": -140.5, "r²SCAN-D4": -144.2, "range": "10.1 kJ/mol, 7% of their mean size", "signs": "agree"}, "entropy_at_298_K_J_mol_K": -169.6, "parting": ["Ta–F 1.90 Å, order 0.97", "H–N 1.02 Å, order 0.95"], "forming": ["Ta–N 2.31 Å, order 0.45", "H–F 2.52 Å, order 0.00"], "charge_on_the_first_reactants_atoms_e": -0.3}]}], "rates": {"°C": [100, 200, 300, 400], "log10_rate_constant_cm3_per_molecule_and_s": {"ωB97M-V": [-19.6, -18.3, -17.4, -16.7], "PW6B95-D3(BJ)": [-19.6, -18.3, -17.4, -16.7], "PBE0-D3(BJ)": [-19.9, -18.5, -17.6, -16.9], "r²SCAN-D4": [-19.9, -18.5, -17.6, -16.9], "CCSD(T)": [-18.2, -17.2, -16.5, -15.9], "range": [1.7, 1.3, 1.1, 1.0]}, "ωB97M-V_log10_chance_per_collision": [-10.1, -8.9, -8.0, -7.4], "ωB97M-V_limited_at_300_°C_by": "a saddle", "ωB97M-V_tunnelling_factor_at_the_highest_saddle": [1.0, 1.0, 1.0, 1.0]}, "doubts": ["Some of these results are doubtful; see the notes after them."], "notes_on_the_results": {"doubts": ["At 100 °C and 1 bar a complex's free energy in ωB97M-V is 87 kJ/mol under both the free reactants' and the products'. So once collisions have cooled it the pair can be held there, and the products may come far more slowly than this rate, which counts only free reactants."]}, "run_times": ["search over shapes, conformers and spins, with the learned potential OrbMol-v2, 4 runs (2 to 14 atoms): 12 to 50 s each on 4 vCPUs (AMD EPYC).", "ωB97X-D3(BJ) relaxations and vibrations, and single points in four functionals, in PySCF, 2 runs (6 to 14 atoms): 149 to 1,162 s each on 8 vCPUs (AMD EPYC).", "ωB97X-D3(BJ) relaxations and vibrations, and single points in four functionals, in PySCF, 2 runs (2 to 10 atoms): 10 to 95 s each on 4 vCPUs (AMD EPYC).", "search for a reaction's path, with the learned potential OrbMol-v2, 2 runs (16 atoms): 390 to 507 s each on 16 vCPUs (AMD EPYC).", "ωB97X-D3(BJ) saddle search and vibrations, and single points in four functionals, in PySCF (16 atoms): 1,240 s on 8 vCPUs (Intel Xeon).", "ωB97X-D3(BJ) relaxation of a complex, its vibrations, and single points in four functionals, in PySCF (16 atoms): 1,325 s on 8 vCPUs (Intel Xeon).", "CCSD(T) in a triple-zeta basis, and MP2 in that and a quadruple-zeta one, in PySCF, 2 runs (14 to 16 atoms): 2,492 to 4,253 s each on 32 vCPUs (AMD EPYC).", "CCSD(T) in a triple-zeta basis, and MP2 in that and a quadruple-zeta one, in PySCF (6 atoms): 641 s on 8 vCPUs (AMD EPYC).", "CCSD(T) in a triple-zeta basis, and MP2 in that and a quadruple-zeta one, in PySCF, 2 runs (2 to 10 atoms): 4 to 91 s each on 4 vCPUs (AMD EPYC)."]}